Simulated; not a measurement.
{"series": "Pairs of Nb on a site of Hf with a defect on a site of O in monoclinic HfO2, at the charge +2", "what_changes": "the partner", "about": "These values are gathered from the members' own records, and the series may have further members that aren't given here. A pair of members is compared in the methods that have both. The methods disagree on it if two put it in opposite orders, each by more than any stated margin, and it's otherwise too close to tell if one is within that margin. Signs are counted likewise. A percentage is null where the mean size is within the margin. Agreement between methods doesn't show that they're right.", "quantities": [{"quantity": "the relaxation volume with the Fermi level tied to the conduction band's edge, in Å³", "methods_and_checks": ["Plane-wave PAW DFT, from supercells' stresses, with each method on its own lattice. Against measurements, and as a share of their mean size, HSE06 missed the volumes of 12 dopants in Si, Ge, GaAs and diamond by 20% on average, the pressure shifts of 16 levels in Si, Ge, GaAs and InP by 19%, and the traceless dipoles of 6 defects in Si and diamond by 26%, with every clear sign right. Most of those levels' shifts are largely the band's own. No other host was checked, and so no oxide or nitride."], "members": [{"member": "C on a site of O", "HSE06": 0.8, "DD-r²SCAN": 2.3, "r²SCAN": 2.4}, {"member": "F on a site of O", "note": "In the search this pair lay above its separated parts at every Fermi level, so it isn't bound, and would last only while they can't move.", "HSE06": -2.5, "DD-r²SCAN": -1.8, "r²SCAN": -1.8}], "agreement": {"margin": 0.7, "all methods": {"on_each_member's_sign": {"agree": 2, "disagree": 0}, "on_each_pair's_order": {"agree": 1, "disagree": 0}}, "DD-r²SCAN against HSE06": {"on_each_member's_sign": {"agree": 2, "disagree": 0}, "on_each_pair's_order": {"agree": 1, "disagree": 0}, "mean_difference": 1.1, "mean_absolute_difference_as_percent_of_the_mean_size": 66.7, "mean_absolute_difference_in_changes_between_members_as_percent_of_their_mean_size": 24.2}, "r²SCAN against HSE06": {"on_each_member's_sign": {"agree": 2, "disagree": 0}, "on_each_pair's_order": {"agree": 1, "disagree": 0}, "mean_difference": 1.15, "mean_absolute_difference_as_percent_of_the_mean_size": 69.7, "mean_absolute_difference_in_changes_between_members_as_percent_of_their_mean_size": 27.3}}}]}